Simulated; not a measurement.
{"property": "how strain changes a point defect's energies", "host": "rhombohedral LaAlO3", "formula": "LaAlO3", "defect": "vanadium on a site of Al", "symbol": "V_Al", "method": "Plane-wave PAW DFT, in a supercell of 160 sites with one k-point away from Γ, Gaussian smearing of 0.01 eV and no symmetry, at 0 K and without vibrations, dispersion or spin–orbit coupling. Each charge starts from its own lowest site, structure and spin, which a search of many sites, rebonded shapes and random moves had found in r²SCAN and HSE06, without strain. HSE06 relaxed the atoms to 0.005 eV/Å without strain, and to 0.01 at each strain of the series. DD-r²SCAN and r²SCAN each moved the atoms again, without strain. Each method has its own lattice and elastic constants, and its cutoff's middle is 510 eV in HSE06, 570 eV in DD-r²SCAN and 570 eV in r²SCAN. DD-r²SCAN is a dielectric-dependent global hybrid on r²SCAN, whose 22.6% of exact exchange is the inverse of r²SCAN's optical permittivity. Each relaxed cell was searched for lower electronic states, with an open shell's net spin held. A strained one starts from the unstrained structure and magnetic order, so another form may come lower under strain. Dipoles come from the stress less the perfect supercell's, averaged over the defect's own symmetry. Charged formation energies have Kumagai and Oba's correction, with r²SCAN's static permittivity and its slope in the strain. Their dipoles take the band edge's own slope, in place of the program's estimated offset.", "known_error": "Against measurements, and as a share of their mean size, HSE06 missed the volumes of 12 dopants in Si, Ge, GaAs and diamond by 20% on average, the pressure shifts of 16 levels in Si, Ge, GaAs and InP by 19%, and the traceless dipoles of 6 defects in Si and diamond by 26%, with every clear sign right. Most of those levels' shifts are largely the band's own. No other host was checked, and so no oxide or nitride.", "definitions": "Strain and stress are positive in tension. The conventional cell's a lies along x and its b in the plane of x and y, and tensors are listed as xx, yy, zz, yz, xz and xy. The elastic dipole is minus the formation energy's slope in the strain, with the atoms' chemical potentials fixed. The relaxation volume is that energy's slope in the pressure, where 1 Å³ is 6.24 meV/GPa. It's the crystal's change of volume at a fixed number of sites. An atom's listed neighbours are only its nearest, and may leave out bonds that are over about a tenth longer. A charged defect's values depend on where its electrons go, and have the Fermi level tied to the valence band's top unless they name the conduction band. Where a strain splits either edge, dipoles and slopes take its mean, while the series takes the highest valence state and the lowest conduction one. Under biaxial strain the crystal is a film on the named plane with a free face, and under uniaxial stress a bar along the named direction with free sides, both by linear elasticity. Slopes are for the printed orientation under each equivalent plane or direction. The series takes at each sign the one that lowers the energy most, as if the defect could turn. Each charge is oriented and turned by itself, so the difference of two charges' printed slopes needn't be a level's. The values hold only for the printed form and its copies under the host's symmetry. Any form on an unlike site or along an unlike bond wasn't strained, though it can lie close in energy and have slopes of the other sign.", "notes": ["This host's stress is far from linear in a strain of 1%, so its elastic constants, and the volumes and slopes that rest on them, are rough.", "By the search it can also take the charge -1, at which it wasn't strained.", "All the methods share a supercell and k-point that needn't have the host's symmetry. Where an unpaired electron has nearly equal orbitals to choose from, that can pick one or turn the dipole.", "At a biaxial strain of -2% in HSE06, the charge +2 may have changed its form, as its energy is 27 meV higher than the stresses account for.", "At a biaxial strain of -2% in HSE06, the charge +1 may have changed its form, as an atom moved 0.20 Å and its energy is 240 meV higher than the stresses account for.", "The series has no value for the charge +1 at a biaxial strain of -1%, since the whole supercell distorted, so the strained host may not be stable around it.", "At some strains the program doubted the state or energy of the charge 0 (changed_orbitals).", "The series has no value for the charge 0 at a biaxial strain of -2% and a biaxial strain of -1%, since the whole supercell distorted, so the strained host may not be stable around it."], "host_crystal": {"space_group": "R-3c", "a_b_c_Å": {"HSE06": [5.359, 5.359, 13.07], "DD-r²SCAN": [5.341, 5.341, 13.046], "r²SCAN": [5.369, 5.369, 13.111]}, "volume_per_atom_Å3": {"HSE06": 10.83, "DD-r²SCAN": 10.74, "r²SCAN": 10.91}, "bulk_modulus_GPa": {"HSE06": 200, "DD-r²SCAN": 211, "r²SCAN": 200}, "elastic_constants_in_HSE06_GPa": {"C11": 333, "C12": 166, "C13": 95, "C14": 47, "C24": -47, "C33": 425, "C44": 115, "C56": 47, "C66": 83}, "band_gap_eV": {"HSE06": 5.46, "DD-r²SCAN": 6.22, "r²SCAN": 4.39}, "gap_under_pressure_meV_per_GPa": {"HSE06": -9.1, "DD-r²SCAN": -8.3, "r²SCAN": -5.9}, "dipole_to_add_per_unit_charge_for_the_conduction_band_in_HSE06_eV": [-3.9, -3.9, 2.6, 0.0, 0.0, 0.0]}, "states": [{"charge": 2, "net_spin_μB": 0, "structure_in_HSE06": {"point_group_within_0.1_Å": "-3", "in_words": "One V has 6 O at 1.85 Å, and lies on a site of Al, which in the perfect crystal has 6 neighbours at a mean 1.90 Å.", "nearest_atoms_Å": ["V 0.00 0.00 0.00", "O -0.19 -1.51 -1.06", "O 1.21 -0.92 1.06", "O 0.19 1.51 1.06", "O -1.21 0.92 -1.06", "O -1.40 -0.58 1.06", "O 1.40 0.58 -1.06"]}, "Bader_charges_and_volumes_in_HSE06": "V +2.45 e and 5.8 Å³; the perfect host's Al +2.59 e and 3.1 Å³; the perfect host's La +2.19 e and 16.3 Å³; the perfect host's O -1.59 e and 11.6 Å³", "elastic_dipole_eV": {"HSE06": [2.7, 2.7, 3.0, 0.0, 0.0, 0.0], "DD-r²SCAN": [2.9, 2.9, 3.2, 0.0, 0.0, 0.0], "r²SCAN": [3.2, 3.2, 3.5, 0.0, 0.0, 0.0]}, "relaxation_volume_Å3": {"HSE06": 2.2, "DD-r²SCAN": 2.3, "r²SCAN": 2.6}, "relaxation_volume_with_the_Fermi_level_at_the_conduction_band_Å3": {"HSE06": -0.7, "DD-r²SCAN": -0.4, "r²SCAN": 0.7}, "slopes_of_the_formation_energy": {"meV_per_%_of_biaxial_strain": {"(0 0 1)": {"HSE06": -40, "DD-r²SCAN": -43, "r²SCAN": -49}}, "meV_per_%_of_strain_under_uniaxial_stress": {"[1 0 0], [1 1 0], [0 1 0]": {"HSE06": -9, "DD-r²SCAN": -10, "r²SCAN": -11}}}}, {"charge": 1, "net_spin_μB": 1, "structure_in_HSE06": {"point_group_within_0.04_Å": "-1", "in_words": "One V has 6 O at 1.86 to 1.93 Å, and lies on a site of Al, which in the perfect crystal has 6 neighbours at a mean 1.90 Å. The largest moments, in μB, are 0.88 on V.", "nearest_atoms_Å": ["V 0.00 0.00 0.00", "O -1.40 -0.60 1.07", "O 1.40 0.60 -1.07", "O -0.22 -1.55 -1.13", "O 1.26 -0.98 1.07", "O 0.22 1.55 1.13", "O -1.26 0.98 -1.07"]}, "Bader_charges_and_volumes_in_HSE06": "V +2.26 e and 6.3 Å³", "elastic_dipole_eV": {"HSE06": [4.2, 4.3, 3.9, 0.4, 1.1, 0.2], "DD-r²SCAN": [4.6, 4.7, 4.3, 0.4, 1.0, 0.2], "r²SCAN": [4.5, 4.8, 4.2, 0.5, 1.1, 0.2]}, "relaxation_volume_Å3": {"HSE06": 3.3, "DD-r²SCAN": 3.4, "r²SCAN": 3.6}, "relaxation_volume_with_the_Fermi_level_at_the_conduction_band_Å3": {"HSE06": 1.8, "DD-r²SCAN": 2.1, "r²SCAN": 2.6}, "slopes_of_the_formation_energy": {"meV_per_%_of_biaxial_strain": {"(0 0 1)": {"HSE06": -68, "DD-r²SCAN": -73, "r²SCAN": -74}}, "meV_per_%_of_strain_under_uniaxial_stress": {"[1 0 0]": {"HSE06": -12, "DD-r²SCAN": -14, "r²SCAN": -11}, "[1 1 0]": {"HSE06": -14, "DD-r²SCAN": -16, "r²SCAN": -15}, "[0 1 0]": {"HSE06": -19, "DD-r²SCAN": -21, "r²SCAN": -23}}}}, {"charge": 0, "net_spin_μB": 2, "structure_in_HSE06": {"point_group_within_0.04_Å": "-1", "in_words": "One V has 6 O at 1.97 Å, and lies on a site of Al, which in the perfect crystal has 6 neighbours at a mean 1.90 Å. The largest moments, in μB, are 1.69 on V.", "nearest_atoms_Å": ["V 0.00 0.00 0.00", "O -0.23 -1.61 -1.10", "O 1.27 -1.00 1.12", "O 0.23 1.61 1.10", "O -1.27 1.00 -1.12", "O -1.49 -0.61 1.13", "O 1.49 0.61 -1.13"]}, "Bader_charges_and_volumes_in_HSE06": "V +1.96 e and 7.1 Å³", "elastic_dipole_eV": {"HSE06": [7.8, 9.4, 6.3, -0.7, 0.0, -0.3], "DD-r²SCAN": [9.3, 9.3, 7.1, 0.0, 0.0, 0.0], "r²SCAN": [7.6, 9.4, 6.1, -0.6, 0.0, -0.2]}, "relaxation_volume_Å3": {"HSE06": 6.3, "DD-r²SCAN": 6.6, "r²SCAN": 6.2}, "slopes_of_the_formation_energy": {"meV_per_%_of_biaxial_strain": {"(0 0 1)": {"HSE06": -144, "DD-r²SCAN": -156, "r²SCAN": -143}}, "meV_per_%_of_strain_under_uniaxial_stress": {"[1 0 0]": {"HSE06": -24, "DD-r²SCAN": -37, "r²SCAN": -22}, "[1 1 0]": {"HSE06": -31, "DD-r²SCAN": -36, "r²SCAN": -34}, "[0 1 0]": {"HSE06": -40, "DD-r²SCAN": -36, "r²SCAN": -40}}}}], "levels": [{"transition": "(+2/+1)", "above_the_valence_band_eV": {"HSE06": 1.61, "DD-r²SCAN": 1.87, "r²SCAN": 1.41}, "growth_of_its_distance_from_the_valence_band_meV_per_GPa": {"HSE06": 7, "DD-r²SCAN": 7, "r²SCAN": 6}, "growth_of_its_distance_from_the_conduction_band_meV_per_GPa": {"HSE06": -16, "DD-r²SCAN": -16, "r²SCAN": -12}}, {"transition": "(+1/0)", "above_the_valence_band_eV": {"HSE06": 2.74, "DD-r²SCAN": 3.03, "r²SCAN": 2.29}, "growth_of_its_distance_from_the_valence_band_meV_per_GPa": {"HSE06": 19, "DD-r²SCAN": 19, "r²SCAN": 16}, "growth_of_its_distance_from_the_conduction_band_meV_per_GPa": {"HSE06": -28, "DD-r²SCAN": -28, "r²SCAN": -22}}], "agreement_of_the_methods": "Each of the defect's volumes and slopes has 3 methods. Of the 19 that aren't close to zero, they differ on the sign of 1 (the volume of the charge +2 at the conduction band), and their range is a median 17% of the largest size. They agree on the order of the charges' volumes.", "series_in_HSE06": {"hydrostatic_pressure": {"volume_change_%": [-1.5, 0.0, 1.5], "pressure_GPa": [3.1, 0.0, -2.89], "band_gap_eV": [5.426, 5.456, 5.486], "charge_+2": {"change_in_formation_energy_meV": [44, 0, -42], "the_same_at_the_conduction_band_meV": [-17, 0, 18], "mean_distance_from_V_to_its_6_nearest_O_Å": [1.846, 1.853, 1.859]}, "charge_+1": {"change_in_formation_energy_meV": [64, 0, -61], "the_same_at_the_conduction_band_meV": [34, 0, -31], "mean_distance_from_V_to_its_6_nearest_O_Å": [1.897, 1.906, 1.914]}, "charge_0": {"change_in_formation_energy_meV": [121, 0, -116], "mean_distance_from_V_to_its_6_nearest_O_Å": [1.956, 1.967, 1.978]}, "(+2/+1)_above_the_valence_band_eV": [1.63, 1.61, 1.591], "(+1/0)_above_the_valence_band_eV": [2.796, 2.739, 2.684]}, "biaxial_strain_on_(0 0 1)": {"strain_%": [-2.0, -1.0, 0.0, 1.0, 2.0], "stress_GPa": [-9.81, -4.72, 0.0, 4.4, 8.5], "volume_change_per_unit_strain": 1.55, "band_gap_eV": [5.244, 5.36, 5.456, 5.516, 5.526], "rise_of_the_valence_top_beyond_its_mean_slope_meV": [13, 3, 0, 23, 87], "charge_+2": {"change_in_formation_energy_meV": [138, 46, 0, 7, 93], "the_same_at_the_conduction_band_meV": [-287, -146, 0, 127, 233], "mean_distance_from_V_to_its_6_nearest_O_Å": [1.839, 1.845, 1.853, 1.86, 1.867]}, "charge_+1": {"change_in_formation_energy_meV": [156, null, 0, -46, -52], "the_same_at_the_conduction_band_meV": [-56, null, 0, 14, 18], "mean_distance_from_V_to_its_6_nearest_O_Å": [1.888, null, 1.906, 1.915, 1.925]}, "charge_0": {"change_in_formation_energy_meV": [null, null, 0, -144, -284], "mean_distance_from_V_to_its_6_nearest_O_Å": [null, null, 1.967, 1.98, 1.992]}, "(+2/+1)_above_the_valence_band_eV": [1.628, null, 1.61, 1.556, 1.464], "(+1/0)_above_the_valence_band_eV": [null, null, 2.739, 2.642, 2.508]}, "uniaxial_stress_along_[1 0 0]_unless_another_is_named": {"strain_%": [-1.0, 0.0, 1.0], "stress_GPa": [-2.82, 0.0, 3.0], "volume_change_per_unit_strain": 0.34, "band_gap_eV": [4.99, 5.456, 5.163], "rise_of_the_valence_top_beyond_its_mean_slope_meV": [78, 0, 32], "charge_+2": {"change_in_formation_energy_meV": [161, 0, 56], "the_same_at_the_conduction_band_meV": [-771, 0, -531], "mean_distance_from_V_to_its_6_nearest_O_Å": [1.851, 1.853, 1.855]}, "charge_+1": {"direction": ["[1 0 0]", null, "[0 1 0]"], "change_in_formation_energy_meV": [78, 0, 1], "the_same_at_the_conduction_band_meV": [-388, 0, -292], "mean_distance_from_V_to_its_6_nearest_O_Å": [1.904, 1.906, 1.908]}, "charge_0": {"direction": ["[1 0 0]", null, "[0 1 0]"], "change_in_formation_energy_meV": [14, 0, -45], "mean_distance_from_V_to_its_6_nearest_O_Å": [1.965, 1.967, 1.97]}, "(+2/+1)_above_the_valence_band_eV": [1.527, 1.61, 1.555], "(+1/0)_above_the_valence_band_eV": [2.675, 2.739, 2.693]}}, "run_times": ["HSE06 relaxation and search for lower states of the perfect supercell, in the DFT code (160 atoms): 37 s on one H200.", "HSE06 relaxation and search for lower states, in the DFT code, 3 runs (160 atoms): 33 to 84 s each on one H100.", "HSE06 relaxations and searches for lower states under strain of the perfect supercell, in the DFT code, 4 runs (160 atoms): 52 to 96 s each on one H200.", "HSE06 relaxations and searches for lower states under strain, in the DFT code, 3 runs (160 atoms): 237 to 604 s each on one H100.", "DD-r²SCAN relaxation and search for lower states of the perfect supercell, in the DFT code (160 atoms): 49 s on one H200.", "DD-r²SCAN relaxation and search for lower states, in the DFT code, 3 runs (160 atoms): 46 to 116 s each on one H100.", "r²SCAN relaxation and search for lower states of the perfect supercell, in the DFT code (160 atoms): 339 s on 8 vCPUs (AMD EPYC).", "r²SCAN relaxation and search for lower states, in the DFT code, 3 runs (160 atoms): 346 to 1,395 s each on 8 vCPUs (AMD EPYC 9755)."]}